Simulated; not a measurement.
{"property": "how strain changes a point defect's energies", "host": "polar orthorhombic HfO2", "formula": "HfO2", "defect": "Si on a site of Hf paired with Si on a site of Hf", "symbol": "Si_Hf–Si_Hf", "method": "Plane-wave PAW DFT, in a supercell of 144 sites with one k-point away from Γ, Gaussian smearing of 0.01 eV and no symmetry, at 0 K and without vibrations, dispersion or spin–orbit coupling. Each charge starts from its own lowest site, structure and spin, which a search of many sites, rebonded shapes and random moves had found in r²SCAN and HSE06, without strain and with an older build. HSE06 relaxed the atoms to 0.005 eV/Å without strain, and to 0.01 at each strain of the series. DD-r²SCAN and r²SCAN each moved the atoms again, without strain. Each method has its own lattice and elastic constants, and its cutoff's middle is 510 eV in HSE06, 570 eV in DD-r²SCAN and 570 eV in r²SCAN. DD-r²SCAN is a dielectric-dependent global hybrid on r²SCAN, whose 21.2% of exact exchange is the inverse of r²SCAN's optical permittivity. Each relaxed cell was searched for lower electronic states. A strained one starts from the unstrained structure and magnetic order, so another form may come lower under strain. Dipoles come from the stress less the perfect supercell's, averaged over the defect's own symmetry. Charged formation energies have Kumagai and Oba's correction, with r²SCAN's static permittivity and its slope in the strain. Their dipoles take the band edge's own slope, in place of the program's estimated offset.", "known_error": "Against measurements, and as a share of their mean size, HSE06 missed the volumes of 12 dopants in Si, Ge, GaAs and diamond by 20% on average, the pressure shifts of 16 levels in Si, Ge, GaAs and InP by 19%, and the traceless dipoles of 6 defects in Si and diamond by 26%, with every clear sign right. Most of those levels' shifts are largely the band's own. No other host was checked, and so no oxide or nitride.", "definitions": "Strain and stress are positive in tension. The conventional cell's a lies along x and its b in the plane of x and y, and tensors are listed as xx, yy, zz, yz, xz and xy. The elastic dipole is minus the formation energy's slope in the strain, with the atoms' chemical potentials fixed. The relaxation volume is that energy's slope in the pressure, where 1 Å³ is 6.24 meV/GPa. It's the crystal's change of volume at a fixed number of sites. An atom's listed neighbours are only its nearest, and may leave out bonds that are over about a tenth longer. A charged defect's values depend on where its electrons go, and have the Fermi level tied to the valence band's top unless they name the conduction band. Where a strain splits either edge, dipoles and slopes take its mean, while the series takes the highest valence state and the lowest conduction one. Under biaxial strain the crystal is a film on the named plane with a free face, and under uniaxial stress a bar along the named direction with free sides, both by linear elasticity. The values hold only for the printed form and its copies under the host's symmetry. Any form on an unlike site or along an unlike bond wasn't strained, though it can lie close in energy and have slopes of the other sign.", "notes": ["By the search it can also take the charge +1 and +2, at which it wasn't strained."], "host_crystal": {"space_group": "Pca2_1", "a_b_c_Å": {"HSE06": [5.245, 5.034, 5.061], "DD-r²SCAN": [5.226, 5.017, 5.043], "r²SCAN": [5.246, 5.03, 5.059]}, "volume_per_atom_Å3": {"HSE06": 11.14, "DD-r²SCAN": 11.02, "r²SCAN": 11.12}, "bulk_modulus_GPa": {"HSE06": 222, "DD-r²SCAN": 235, "r²SCAN": 223}, "elastic_constants_in_HSE06_GPa": {"C11": 384, "C12": 146, "C13": 108, "C22": 425, "C23": 134, "C33": 416, "C44": 100, "C55": 93, "C66": 137}, "band_gap_eV": {"HSE06": 6.09, "DD-r²SCAN": 6.9, "r²SCAN": 4.94}, "gap_under_pressure_meV_per_GPa": {"HSE06": 8.8, "DD-r²SCAN": 11.3, "r²SCAN": 11.1}, "dipole_to_add_per_unit_charge_for_the_conduction_band_in_HSE06_eV": [-0.1, 2.9, 3.4, 0.0, 0.0, 0.0]}, "states": [{"charge": 0, "net_spin_μB": 0, "structure_in_HSE06": {"point_group_within_0.1_Å": "1", "in_words": "One Si has 5 O at 1.70 to 1.86 Å, and lies 0.23 Å from a site of Hf, which in the perfect crystal has 7 neighbours at a mean 2.15 Å. One Si has 5 O at 1.72 to 1.85 Å, and lies 0.30 Å from a site of Hf, which in the perfect crystal has 7 neighbours at a mean 2.15 Å. The host's other largest moves are O by 0.79 Å, O by 0.70 Å, O by 0.56 Å and O by 0.48 Å.", "nearest_atoms_Å": ["Si 1.33 1.40 0.05", "Si -1.33 -1.41 -0.05", "O -2.27 -2.66 -0.71", "O 0.38 2.62 -0.71", "O -0.97 -0.35 -1.35", "O -0.88 -2.06 1.54", "O 1.75 2.17 1.58", "O 1.71 0.23 -1.23", "O 0.13 0.40 0.96", "O -2.49 -0.29 0.83", "O 2.87 2.16 -0.66", "O 0.23 -2.21 -0.67", "O -3.39 0.13 -1.58"]}, "Bader_charges_and_volumes_in_HSE06": "Si +3.28 e and 2.9 Å³; Si +3.28 e and 2.9 Å³; the perfect host's Hf +2.78 e and 9.7 Å³; the perfect host's O -1.39 e and 11.9 Å³", "elastic_dipole_eV": {"HSE06": [4.2, -16.6, -24.1, 0.5, 12.8, 1.6], "DD-r²SCAN": [2.8, -17.0, -25.3, 0.7, 13.4, 1.7], "r²SCAN": [3.5, -15.7, -23.9, 0.8, 12.6, 1.6]}, "relaxation_volume_Å3": {"HSE06": -8.3, "DD-r²SCAN": -8.9, "r²SCAN": -8.4}, "slopes_of_the_formation_energy": {"meV_per_%_of_biaxial_strain": {"(0 0 1)": {"HSE06": -16, "DD-r²SCAN": -9, "r²SCAN": -22}}, "meV_per_%_of_strain_under_uniaxial_stress": {"[1 0 0]": {"HSE06": -130, "DD-r²SCAN": -124, "r²SCAN": -124}}}}, {"charge": -2, "net_spin_μB": 0, "structure_in_HSE06": {"point_group_within_0.1_Å": "1", "in_words": "One Si lies between the sites, with 3 O at 1.63 to 1.68 Å and 1 Si at 2.26 Å. One Si has 3 O at 1.65 to 1.68 Å and 1 Si at 2.26 Å, and lies 0.67 Å from a site of Hf, which in the perfect crystal has 7 neighbours at a mean 2.15 Å. A site of Hf, which in the perfect crystal has 7 neighbours at a mean 2.15 Å, is empty, with 3 O at 2.06 to 2.15 Å and 4 O at 2.31 to 2.55 Å from its middle. The host's other largest moves are O by 0.77 Å, O by 0.38 Å, O by 0.32 Å and O by 0.32 Å.", "nearest_atoms_Å": ["Si -0.33 -1.69 1.13", "Si 0.10 0.39 0.34", "O -1.35 0.58 -0.38", "O 0.67 -2.82 0.48", "O 1.60 0.20 -0.33", "O 0.51 1.90 0.95", "O -0.61 -2.07 2.73", "O -1.81 -2.04 0.42", "O -0.71 3.09 -2.21", "O 2.03 2.43 -2.37", "O 1.48 -0.28 -2.87", "O -1.51 0.11 -2.90"]}, "elastic_dipole_eV": {"HSE06": [13.5, 15.4, 13.8, 1.3, 1.1, -1.8], "DD-r²SCAN": [14.6, 15.4, 14.0, 1.6, 1.3, -1.8], "r²SCAN": [13.7, 14.6, 13.6, 1.6, 1.3, -1.8]}, "relaxation_volume_Å3": {"HSE06": 10.2, "DD-r²SCAN": 10.0, "r²SCAN": 10.0}, "relaxation_volume_with_the_Fermi_level_at_the_conduction_band_Å3": {"HSE06": 7.4, "DD-r²SCAN": 6.3, "r²SCAN": 6.5}, "slopes_of_the_formation_energy": {"meV_per_%_of_biaxial_strain": {"(0 0 1)": {"HSE06": -209, "DD-r²SCAN": -216, "r²SCAN": -202}}, "meV_per_%_of_strain_under_uniaxial_stress": {"[1 0 0]": {"HSE06": -67, "DD-r²SCAN": -74, "r²SCAN": -69}}}}], "levels": [{"transition": "(0/-2)", "notes": ["These charges' lowest forms are different centres, on unlike sites, along unlike axes or with their parts exchanged. So this level and its shifts hold only if the defect can move from one to the other."], "above_the_valence_band_eV": {"HSE06": 4.52, "DD-r²SCAN": 5.07, "r²SCAN": 3.79}, "growth_of_its_distance_from_the_valence_band_meV_per_GPa": {"HSE06": 58, "DD-r²SCAN": 59, "r²SCAN": 58}, "growth_of_its_distance_from_the_conduction_band_meV_per_GPa": {"HSE06": -49, "DD-r²SCAN": -47, "r²SCAN": -46}}], "agreement_of_the_methods": "Each of the defect's volumes and slopes has 3 methods. Of the 9 that aren't close to zero, they agree on every sign, and their range is a median 6% of the largest size. They agree on the order of the charges' volumes.", "series_in_HSE06": {"hydrostatic_pressure": {"volume_change_%": [-1.5, 0.0, 1.5], "pressure_GPa": [3.48, 0.0, -3.15], "band_gap_eV": [6.121, 6.085, 6.062], "charge_0": {"change_in_formation_energy_meV": [-192, 0, 151], "mean_distance_from_Si_to_its_5_nearest_O_Å": [1.78, 1.781, 1.784]}, "charge_-2": {"change_in_formation_energy_meV": [206, 0, -208], "mean_distance_from_Si_to_its_3_nearest_O_Å": [1.656, 1.659, 1.661]}, "(0/-2)_between_different_centres_above_the_valence_band_eV": [4.721, 4.523, 4.343]}, "biaxial_strain_on_(0 0 1)": {"strain_%": [-2.0, -1.0, 0.0, 1.0, 2.0], "stress_GPa": [-10.51, -5.04, 0.0, 4.52, 8.34], "volume_change_per_unit_strain": 1.42, "band_gap_eV": [6.093, 6.098, 6.085, 6.081, 6.102], "rise_of_the_valence_top_beyond_its_mean_slope_meV": [17, -2, 0, -3, -18], "charge_0": {"change_in_formation_energy_meV": [-146, -28, 0, -60, -213], "mean_distance_from_Si_to_its_5_nearest_O_Å": [1.786, 1.783, 1.781, 1.783, 1.786]}, "charge_-2": {"change_in_formation_energy_meV": [290, 189, 0, -214, -429], "mean_distance_from_Si_to_its_3_nearest_O_Å": [1.65, 1.654, 1.659, 1.663, 1.667]}, "(0/-2)_between_different_centres_above_the_valence_band_eV": [4.741, 4.631, 4.523, 4.446, 4.415]}, "uniaxial_stress_along_[1 0 0]": {"strain_%": [-1.0, 0.0, 1.0], "stress_GPa": [-3.36, 0.0, 3.11], "volume_change_per_unit_strain": 0.54, "band_gap_eV": [6.071, 6.085, 6.102], "charge_0": {"change_in_formation_energy_meV": [113, 0, -149], "mean_distance_from_Si_to_its_5_nearest_O_Å": [1.782, 1.781, 1.781]}, "charge_-2": {"change_in_formation_energy_meV": [65, 0, -70], "mean_distance_from_Si_to_its_3_nearest_O_Å": [1.657, 1.659, 1.661]}, "(0/-2)_between_different_centres_above_the_valence_band_eV": [4.499, 4.523, 4.562]}}, "run_times": ["HSE06 relaxation and search for lower states of the perfect supercell, in the DFT code (144 atoms): 43 s on one H200.", "HSE06 relaxation and search for lower states, in the DFT code, 2 runs (144 atoms): 42 to 45 s each on one H100.", "HSE06 relaxations and searches for lower states under strain of the perfect supercell, in the DFT code, 3 runs (144 atoms): 71 to 142 s each on one H200.", "HSE06 relaxations and searches for lower states under strain, in the DFT code, 2 runs (144 atoms): 273 to 291 s each on one H100.", "DD-r²SCAN relaxation and search for lower states of the perfect supercell, in the DFT code (144 atoms): 57 s on one H100.", "DD-r²SCAN relaxation and search for lower states, in the DFT code, 2 runs (144 atoms): 55 to 63 s each on one H100.", "r²SCAN relaxation and search for lower states of the perfect supercell, in the DFT code (144 atoms): 171 s on 16 vCPUs (AMD EPYC).", "r²SCAN relaxation and search for lower states, in the DFT code, 2 runs (144 atoms): 301 to 489 s each on 16 vCPUs (Intel Xeon)."]}